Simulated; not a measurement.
{"formula": "KLa2TaO6", "space_group": "C2/m", "property": "effective masses", "method": {"name": "r²SCAN without spin–orbit coupling or phonons, as the bare bands' conductivity masses, averaged over each edge's carriers at 300 K", "program": "The DFT code and BoltzTraP2 26.3.1", "known_error": "We have no test on bands as narrow as its holes', whose masses depend strongly on the functional, and whose real carriers often hop as small polarons, while in our tests the electrons' masses of 12 semiconductors were 8% off HSE06's."}, "notes": ["A carrier's mass is the harmonic mean over directions.", "The distance to the next band is the least at one k-point, among the states within 0.1 eV of the edge.", "Coordinates of k are in the reciprocal axes of the conventional cell.", "The remaining notes are on the crystal's structure and ground state.", "In a wide-gap oxide of Ti, V, Nb, Ta, Mo or W, the gap in r²SCAN is typically 0 to 15% below the measured edge of absorption, by our tests."], "structure": {"cell": {"a": 12.774, "b": 5.794, "c": 8.891, "beta": 106.1}, "sites": [["K", "4i", 0.1148, 0, 0.4812], ["La", "4i", 0.1292, 0, 0.9274], ["La", "4i", 0.4105, 0, 0.7925], ["Ta", "4i", 0.3407, 0, 0.2967], ["O", "4g", 0, 0.2522, 0], ["O", "4i", 0.3223, 0, 0.4945], ["O", "8j", 0.0491, 0.2704, 0.7057], ["O", "8j", 0.2375, 0.2302, 0.1697]], "relaxed_in": "r²SCAN", "starting_structure": "a guess, made by putting other elements into another crystal's structure, and relaxing or resizing it with learned potentials"}, "values": {"electron_mass_mₑ": 2.5, "electron_masses_by_direction_mₑ": {"along b": 1.2, "at 4° from the normal to the bc plane": 3.8, "at 4° from c": 12}, "electron_density_of_states_mass_mₑ": 3.9, "effective_density_of_conduction_states_at_300_K_per_cm3": 1.9e+20, "conduction_bottom_at": "near k = (0.84, 0, 0.18)", "distance_to_the_next_conduction_band_eV": 0.6, "hole_mass_mₑ": 5.5, "hole_masses_by_direction_mₑ": {"along b": 3.1, "at 3° from a": 5.5, "at 3° from the normal to the ab plane": 27}, "hole_density_of_states_mass_mₑ": 12, "effective_density_of_valence_states_at_300_K_per_cm3": 1e+21, "valence_top_at": "zone-boundary point k = (0.5, 0.5, −0.5)", "distance_to_the_next_valence_band_eV": 0.0}, "ground_state": {"method": "r²SCAN", "program": "dft", "energy_above_hull_meV_per_atom": 0, "magnetic_order": "none"}, "notes_on_the_results": {"notes": ["The valence band comes within 0.02 eV of its top at a point near k = (0.84, 0, 0.18) too."]}, "run_times": {"this_property": ["r²SCAN single point with band energies, 4 runs (20 atoms, 30 k-points): from 13 s (bands at 57 k-points) to 37 s (bands at 320 k-points) on 16 vCPUs, summing to 1.8 min.", "r²SCAN single point with band energies, 2 runs (20 atoms, 30 k-points): 14 s (bands at 15 k-points) and 18 s (bands at 2 k-points) on 4 vCPUs (Intel Xeon).", "BoltzTraP2, band interpolation and Boltzmann transport (20 atoms, 8 bands, 328 irreducible k-points): 6 s on 4 vCPUs (Intel Xeon).", "Together these used 32 vCPU-minutes."]}}